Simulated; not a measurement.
{"formula": "Y6Zn23C", "space_group": "Fm-3m", "property": "plasma frequency and Fermi velocity", "method": {"name": "r²SCAN", "program": "The DFT code and BoltzTraP2 26.3.1", "known_error": "In our tests on 28 metals, its plasma frequencies missed the measured ones by 13% in the median and were mostly too high, most of all in the magnets Fe and FeSn, at 1.7 and 2.6 times the measured."}, "notes": ["BoltzTraP2 interpolated the bands from 752 irreducible k-points. The sums over the Fermi surface are at 300 K, without spin–orbit coupling. The plasma frequency is Drude's, unscreened. All electrons are taken to have one mean free path λ, which isn't calculated. Correlations that make electrons heavier are left out."], "structure": {"cell": {"a": 12.544}, "sites": [["Y", "24e", 0.3027, 0, 0], ["Zn", "4a", 0, 0, 0], ["Zn", "24d", 0, 0.25, 0.25], ["Zn", "32f", 0.1229, 0.1229, 0.1229], ["Zn", "32f", 0.3266, 0.3266, 0.3266], ["C", "4b", 0.5, 0.5, 0.5]], "relaxed_in": "r²SCAN", "starting_structure": "a guess, made by putting other elements into another crystal's structure, and relaxing or resizing it with learned potentials"}, "values": {"plasma_frequency_eV": 3.6, "rms_fermi_velocity_1e5_m_per_s": 5.08, "resistivity_times_mean_free_path_1e-16_ohm_m2": 21.4}, "ground_state": {"method": "r²SCAN", "program": "dft", "energy_above_hull_meV_per_atom": 0, "magnetic_order": "none"}, "notes_on_the_results": {"notes": ["On their own k-mesh, these sums have 0.32 states per eV and atom at the Fermi level."]}, "run_times": {"this_property": ["r²SCAN single point with band energies, 11 runs (30 atoms, 5×5×5 k-mesh): from 7 s (bands at 16 k-points) to 5.2 min (bands at 320 k-points) on 16 vCPUs, summing to 17 min.", "BoltzTraP2, band interpolation and Boltzmann transport, 6 runs (30 atoms, 7 bands): from 4 s (16 irreducible k-points) to 15 s (752 irreducible k-points) on 4 vCPUs (AMD EPYC), summing to 39 s.", "Together these used 4.7 vCPU-hours."]}}